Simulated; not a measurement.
{"formula": "Sc3TaO7", "space_group": "C222_1", "property": "phonon spectrum", "method": {"name": "harmonic phonons by finite displacements in r²SCAN", "program": "Our DFT code for the forces and phonopy 4.13 for the interpolation, with our own scripts for the force constants and sums", "known_error": "In our tests of r²SCAN, 11 of 136 crystals with a measured structure had an imaginary mode, and in 7 crystals whose lowest mode was at 20i to 73i cm⁻¹, VASP's lay within 9 cm⁻¹ of it."}, "notes": ["The force constants are from frozen waves at 6 distinct wavevectors, on a superlattice that is at least 12 Å across.", "The LO–TO splitting is from Born charges and ε∞ found by perturbation theory in our DFT code with r²SCAN.", "The optical frequencies at Γ are without the shift of the longitudinal modes.", "The zone's boundary is listed only where a wave doubles the cell.", "The dispersion's lines are in the reciprocal axes of the conventional cell, and run from Γ up to the wave that doubles the primitive cell. A point with * is interpolated, which is least sure for the lowest branches, and can make a real mode imaginary. At ζ = 0 the longitudinal modes have their shift for that direction.", "A negative frequency is an imaginary one.", "Wavevectors q are in the reciprocal axes of the conventional cell. After ≡ comes the shortest equivalent one.", "The values leave out spin–orbit coupling.", "The remaining notes are on the crystal's structure and ground state.", "In a wide-gap oxide of Ti, V, Nb, Ta, Mo or W, the gap in r²SCAN is typically 0 to 15% below the measured edge of absorption, by our tests."], "caution": "Some of these results are doubtful; see the notes after them.", "values": {"has_imaginary_modes": true, "most_imaginary_frequency_cm-1": -77, "most_imaginary_at": "q = (1, 0, 0) ≡ (0, 1, 0)", "highest_frequency_cm-1": 950, "optical_frequencies_at_gamma_cm-1": [-59, 96, 104, 107, 112, 130, 139, 145, 163, 172, 174, 184, 190, 207, 215, 222, 223, 227, 230, 234, 241, 258, 260, 267, 271, 283, 284, 300, 305, 308, 316, 319, 327, 332, 335, 343, 345, 354, 356, 392, 405, 427, 429, 440, 461, 462, 490, 493, 495, 497, 515, 548, 557, 564, 602, 622, 671, 735, 736, 752, 779, 851, 948], "highest_longitudinal_frequency_at_gamma_cm-1": 950, "frequencies_at_zone_boundary_cm-1": {"q = (1, 0, 0) ≡ (0, 1, 0)": [-77, 40, 86, 100, 100, 109, 111, 138, 140, 143, 150, 155, 164, 167, 171, 197, 204, 205, 207, 214, 233, 234, 251, 257, 266, 274, 276, 281, 282, 294, 300, 300, 304, 309, 321, 329, 336, 348, 348, 354, 367, 375, 386, 394, 402, 423, 458, 464, 465, 468, 504, 509, 543, 548, 561, 607, 613, 623, 658, 678, 722, 752, 781, 798, 867, 940], "q = (1/2, 1/2, 0)": [-63, 37, 70, 73, 81, 100, 112, 125, 134, 143, 146, 158, 161, 178, 179, 190, 201, 209, 224, 231, 241, 245, 253, 264, 264, 270, 270, 272, 290, 291, 296, 299, 311, 317, 319, 329, 340, 343, 347, 353, 365, 379, 400, 412, 420, 436, 439, 449, 460, 474, 475, 520, 534, 545, 553, 579, 613, 644, 650, 662, 733, 745, 776, 802, 859, 945], "q = (1, 0, 1/2) ≡ (0, 1, 1/2)": [18, 18, 98, 98, 105, 105, 113, 113, 130, 130, 141, 141, 187, 187, 192, 192, 196, 196, 216, 216, 235, 235, 248, 248, 264, 264, 285, 285, 299, 299, 303, 303, 316, 316, 325, 325, 343, 343, 360, 360, 370, 370, 384, 384, 410, 410, 453, 453, 462, 462, 509, 509, 526, 526, 583, 583, 630, 630, 681, 681, 746, 746, 765, 765, 912, 912], "q = (1/2, 1/2, 1/2)": [47, 47, 70, 70, 94, 94, 109, 109, 120, 120, 141, 141, 166, 166, 187, 187, 203, 203, 230, 230, 244, 244, 260, 260, 274, 274, 284, 284, 294, 294, 307, 307, 316, 316, 328, 328, 335, 335, 355, 355, 376, 376, 396, 396, 422, 422, 439, 439, 468, 468, 496, 496, 522, 522, 566, 566, 639, 639, 665, 665, 753, 753, 769, 769, 911, 911], "q = (0, 0, 1/2)": [54, 54, 84, 84, 90, 90, 101, 101, 147, 147, 157, 157, 164, 164, 175, 175, 200, 200, 208, 208, 248, 248, 252, 252, 258, 258, 281, 281, 294, 294, 306, 306, 317, 317, 323, 323, 348, 348, 357, 357, 388, 388, 394, 394, 431, 431, 457, 457, 475, 475, 480, 480, 517, 517, 556, 556, 625, 625, 650, 650, 763, 763, 768, 768, 914, 914]}, "dispersion_cm-1": {"(ζ, 0, 0)": {"ζ = 0": [-59, 0, 0, 0, 96, 104, 107, 112, 130, 139, 146, 163, 172, 176, 184, 190, 214, 215, 223, 227, 230, 231, 234, 241, 258, 260, 267, 278, 283, 300, 303, 305, 308, 316, 322, 331, 335, 343, 345, 354, 356, 392, 404, 405, 427, 440, 460, 461, 462, 490, 493, 497, 515, 545, 557, 564, 602, 622, 639, 704, 735, 736, 779, 797, 851, 950], "ζ = 1/2*": [-73, 38, 44, 71, 98, 100, 115, 121, 140, 148, 149, 154, 169, 172, 183, 184, 203, 208, 224, 227, 241, 243, 246, 265, 273, 273, 277, 282, 287, 289, 293, 299, 308, 312, 323, 329, 331, 347, 348, 355, 366, 373, 400, 408, 421, 429, 440, 444, 454, 482, 487, 521, 533, 541, 557, 578, 607, 638, 648, 691, 723, 746, 785, 789, 857, 945], "ζ = 1": [-77, 40, 86, 100, 100, 109, 111, 138, 140, 143, 150, 155, 164, 167, 171, 197, 204, 205, 207, 214, 233, 234, 251, 257, 266, 274, 276, 281, 282, 294, 300, 300, 304, 309, 321, 329, 336, 348, 348, 354, 367, 375, 386, 394, 402, 423, 458, 464, 465, 468, 504, 509, 543, 548, 561, 607, 613, 623, 658, 678, 722, 752, 781, 798, 867, 940]}, "(0, ζ, 0)": {"ζ = 0": [-59, 0, 0, 0, 96, 107, 107, 112, 130, 139, 145, 163, 172, 174, 190, 199, 207, 215, 222, 223, 230, 232, 241, 248, 258, 260, 268, 271, 283, 284, 305, 308, 316, 319, 327, 331, 332, 343, 345, 350, 356, 392, 401, 411, 429, 440, 458, 461, 490, 493, 495, 497, 512, 548, 557, 564, 566, 602, 659, 671, 735, 752, 779, 823, 851, 948], "ζ = 1/2*": [-65, 42, 62, 91, 95, 109, 120, 122, 127, 154, 155, 164, 167, 170, 178, 188, 195, 207, 216, 217, 222, 232, 237, 253, 256, 268, 269, 275, 278, 290, 297, 301, 321, 324, 326, 336, 337, 339, 356, 356, 372, 375, 390, 411, 411, 426, 457, 459, 472, 478, 499, 504, 532, 556, 557, 588, 589, 608, 658, 676, 730, 751, 780, 808, 863, 944], "ζ = 1": [-77, 40, 86, 100, 100, 109, 111, 138, 140, 143, 150, 155, 164, 167, 171, 197, 204, 205, 207, 214, 233, 234, 251, 257, 266, 274, 276, 281, 282, 294, 300, 300, 304, 309, 321, 329, 336, 348, 348, 354, 367, 375, 386, 394, 402, 423, 458, 464, 465, 468, 504, 509, 543, 548, 561, 607, 613, 623, 658, 678, 722, 752, 781, 798, 867, 940]}, "(0, 0, ζ)": {"ζ = 0": [-36, 0, 0, 0, 101, 104, 112, 123, 130, 139, 145, 163, 173, 174, 184, 192, 207, 215, 222, 225, 227, 230, 234, 244, 260, 267, 271, 280, 284, 300, 305, 308, 316, 319, 327, 332, 335, 342, 343, 354, 356, 377, 405, 427, 429, 440, 456, 461, 462, 490, 493, 495, 514, 515, 548, 564, 602, 622, 646, 671, 736, 752, 777, 814, 851, 948], "ζ = 1/4*": [40, 43, 52, 80, 88, 93, 107, 118, 125, 139, 149, 153, 172, 173, 176, 193, 200, 210, 213, 222, 232, 242, 242, 245, 261, 270, 274, 279, 284, 300, 306, 313, 315, 319, 325, 327, 337, 341, 356, 356, 365, 380, 402, 416, 429, 436, 452, 463, 470, 480, 485, 490, 516, 516, 550, 562, 611, 625, 646, 664, 746, 755, 773, 794, 877, 939], "ζ = 1/2": [54, 54, 84, 84, 90, 90, 101, 101, 147, 147, 157, 157, 164, 164, 175, 175, 200, 200, 208, 208, 248, 248, 252, 252, 258, 258, 281, 281, 294, 294, 306, 306, 317, 317, 323, 323, 348, 348, 357, 357, 388, 388, 394, 394, 431, 431, 457, 457, 475, 475, 480, 480, 517, 517, 556, 556, 625, 625, 650, 650, 763, 763, 768, 768, 914, 914]}}, "density_of_states": {"bin_width_cm-1": 50, "percent_of_modes": [1, 5, 9, 8, 9, 12, 12, 7, 6, 6, 5, 3, 3, 3, 2, 4, 0, 1, 2], "percent_imaginary": 1.1}, "mean_frequency_cm-1": null, "zero_point_energy_meV_per_atom": null, "vibrational_entropy_J_per_K_mol_atoms": null, "isochoric_heat_capacity_J_per_K_mol_atoms": null}, "structure": {"cell": {"a": 7.227, "b": 10.016, "c": 7.079}, "sites": [["Sc", "4a", 0.0466, 0, 0], ["Sc", "8c", 0.2302, 0.2649, 0.2396], ["Ta", "4a", 0.5034, 0, 0], ["O", "4b", 0, 0.1453, 0.25], ["O", "4b", 0, 0.417, 0.25], ["O", "4b", 0, 0.8743, 0.25], ["O", "8c", 0.1805, 0.367, 0.943], ["O", "8c", 0.2148, 0.3749, 0.5269]], "relaxed_in": "r²SCAN", "starting_structure": "a guess, made by putting other elements into another crystal's structure, and relaxing or resizing it with learned potentials"}, "ground_state": {"method": "r²SCAN", "program": "our DFT code", "energy_above_hull_meV_per_atom": 95, "magnetic_order": "none"}, "notes_on_the_results": {"notes": ["There are imaginary modes at 3 of the 6 wavevectors that were calculated. The lowest calculated mode is 77i cm⁻¹ at the zone-boundary point q = (1, 0, 0) ≡ (0, 1, 0). It has 72% of its kinetic energy on Sc and 27% on O. Sc moves furthest. So the crystal would distort at 0 K, unless zero-point motion prevents it. Heat can make such a structure stable, which harmonic phonons can't show.", "The sums over the modes don't count as values, since they need every mode to be real. With every imaginary mode, which is 1.1% of all, taken as a real one of the same size, the sums over the zone give a mean frequency of 357 cm⁻¹, a zero-point energy of 66.5 meV per atom, and at 298 K an entropy of 19.9 and a heat capacity of 19.1 J/(K·mol of atoms). The lowest gap in the spectrum runs from 704 to 722 cm⁻¹.", "The remaining notes are on the crystal's structure and ground state.", "Learned potentials relaxed some other structures of this formula and put them higher, and DFT didn't calculate them, so one may still be lower."]}, "run_times": {"this_property": ["Our DFT code, r²SCAN single point (22 atoms, 4×4×4 k-mesh): 13 s on 4 vCPUs (AMD EPYC).", "Our DFT code, r²SCAN single point, 157 runs: from 10 s (22 atoms, 4×4×4 k-mesh) to 66 s (44 atoms, 32 k-points) on 16 vCPUs (AMD EPYC), summing to 78 min.", "Our DFT code, r²SCAN DFPT permittivity and Born charges with their ground state (22 atoms, 48 k-points, further k-points of its own for the field's response): 25 s on 16 vCPUs (AMD EPYC).", "phonopy, phonon spectrum and thermal properties from given force constants (22 atoms): 5 s on 4 vCPUs (AMD EPYC).", "phonopy, phonon density of states from given force constants (22 atoms): 3 s on 4 vCPUs (AMD EPYC).", "phonopy, phonon dispersion from given force constants (22 atoms): 2 s on 4 vCPUs (AMD EPYC).", "Together these used 21 vCPU-hours."]}}